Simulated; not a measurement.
{"formula": "BiOAt", "space_group": "P4/nmm", "property": "Bader charges", "method": {"name": "r²SCAN+rVV10, with Bader's analysis of the density", "program": "our DFT code", "known_error": "In our tests on over 100 crystals, our DFT code's and VASP's mean charges of an element differed by 0.01 e in the median, and by about 0.3 e at most, in perchlorates, where our DFT code's match a calculation with all the electrons."}, "notes": ["A Bader charge is not an oxidation state: in a salt it's usually smaller, and in an alloy it also counts how the atoms share the space.", "Our own script averages the atoms' charges, and gives any maximum of the density on a bond between two like atoms of a non-metal or metalloid to those atoms.", "The values leave out spin–orbit coupling.", "The remaining notes are on the crystal's structure and ground state.", "Nearly all the compounds of At from which the hull is built are copies of like elements' compounds, so a missing competing phase is likelier than usual.", "Spin–orbit coupling, left out unless a result names it, is strong in At. In our r²SCAN tests it raised four astatides' formation energies by 0.2 eV per At atom, lowered KAtF₄'s by as much, and narrowed the astatides' gaps by up to 0.9 eV.", "The ground state's two gaps alone don't show whether spin–orbit coupling has inverted the bands.", "The gap in r²SCAN+rVV10 is typically 20 to 30% too narrow, by our tests.", "With spin–orbit coupling a gap in r²SCAN+rVV10 is usually too narrow, unless the bands are inverted, so it needn't be nearer the real one than the gap without."], "values": {"mean_charges_e": {"Bi": 1.71, "O": -1.24, "At": -0.47}, "mean_basin_volumes_Å3": {"Bi": 19.9, "O": 12.8, "At": 44.5}}, "structure": {"origin_choice": 2, "cell": {"a": 4.024, "c": 9.531}, "sites": [["Bi", "2c", 0.25, 0.25, 0.1265], ["O", "2a", 0.75, 0.25, 0], ["At", "2c", 0.25, 0.25, 0.6687]], "relaxed_in": "r²SCAN+rVV10", "starting_structure": "a guess, made by putting other elements into another crystal's structure, with its cell estimated from like compounds, by learned potentials and a fit to DFT's volumes"}, "ground_state": {"method": "r²SCAN+rVV10", "program": "our DFT code", "energy_above_hull_meV_per_atom": 0, "magnetic_order": "none"}, "run_times": {"this_property": ["Our DFT code, r²SCAN+rVV10 single point with Bader charges (6 atoms, 256 k-points): 23 s on 4 vCPUs (Intel Xeon)."]}}